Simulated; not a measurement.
{"series": "Pairs of O on a site of F with a defect on a site of Ca in fluorite-type CaF2, at the charge +1", "what_changes": "the partner", "about": "These values are gathered from the members' own records, and the series may have further members that aren't given here. A pair of members is compared in the methods that have both. The methods disagree on it if two put it in opposite orders, each by more than any stated margin, and it's otherwise too close to tell if one is within that margin. Signs are counted likewise. A percentage is null where the mean size is within the margin. Agreement between methods doesn't show that they're right.", "quantities": [{"quantity": "the relaxation volume with the Fermi level tied to the conduction band's edge, in Å³", "methods_and_checks": ["Plane-wave PAW DFT, from supercells' stresses, with each method on its own lattice. Against measurements, and as a share of their mean size, HSE06 missed the volumes of 12 dopants in Si, Ge, GaAs and diamond by 20% on average, the pressure shifts of 16 levels in Si, Ge, GaAs and InP by 19%, and the traceless dipoles of 6 defects in Si and diamond by 26%, with every clear sign right. Most of those levels' shifts are largely the band's own. No other host was checked, and so no oxide or nitride."], "members": [{"member": "La on a site of Ca", "HSE06": 24.3, "DD-r²SCAN": 24.1, "r²SCAN": 23.1}, {"member": "Y on a site of Ca", "HSE06": 14.2, "DD-r²SCAN": 13.8, "r²SCAN": 13.2}], "agreement": {"margin": 0.7, "all methods": {"on_each_member's_sign": {"agree": 2, "disagree": 0}, "on_each_pair's_order": {"agree": 1, "disagree": 0}}, "DD-r²SCAN against HSE06": {"on_each_member's_sign": {"agree": 2, "disagree": 0}, "on_each_pair's_order": {"agree": 1, "disagree": 0}, "mean_difference": -0.3, "mean_absolute_difference_as_percent_of_the_mean_size": 1.6, "mean_absolute_difference_in_changes_between_members_as_percent_of_their_mean_size": 2.0}, "r²SCAN against HSE06": {"on_each_member's_sign": {"agree": 2, "disagree": 0}, "on_each_pair's_order": {"agree": 1, "disagree": 0}, "mean_difference": -1.1, "mean_absolute_difference_as_percent_of_the_mean_size": 5.7, "mean_absolute_difference_in_changes_between_members_as_percent_of_their_mean_size": 2.0}}}]}